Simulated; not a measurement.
{"formula": "HfVB2", "space_group": "Amm2", "property": "magnetic ground state among collinear orders", "method": {"name": "r²SCAN", "program": "dft", "known_error": "On metals of V to Ni other than oxides and halides in our tests, it told rightly whether a magnet has a net moment or is an antiferromagnet in 82 of 96, made strong magnets' net moments 14% too large on average, and gave moments to 13 of 22 that have no magnetic order. Its competing phases and elements may have used any of our builds. Put on one zero, their energies agreed within 0.13 meV per atom in nine of ten, but about one magnetic run in fifty ended in another state."}, "notes": ["The moments are spins alone, and a site's is that within a sphere whose radius is about 0.4 of its atom's shortest bond.", "The values with spin–orbit coupling rest on a further run, with no atom moved and the spins started along c. All the others leave it out.", "Plain r²SCAN's moments in the antiferromagnetic metals that we tested were about right where the measured ones are large, but 1 to 2 μB too high where those are about 2 μB or less. Plain r²SCAN also gives moments, small or large, to many metals that have no magnetic order."], "caution": "Some of these results are doubtful; see the notes after them.", "values": {"magnetic_order": "antiferromagnetic", "kind_of_order_is_decided_in_this_method": true, "net_moment_μB_per_formula_unit": 0.0, "site_moments_μB": {"V": [0.43, -0.43]}, "with_spin_orbit": {"sizes_of_spin_moments_μB": {"V": 0.44}}, "without_it_on_the_same_k_points": {"sizes_of_spin_moments_μB": {"V": 0.44}}, "list_of_orders": [{"order": "the ground state's order (spins opposed in all of the V–V pairs at 3.08 Å and all at 3.24 Å)", "energy_meV_per_magnetic_atom": -3.9}, {"order": "no moments", "energy_meV_per_magnetic_atom": 0}]}, "structure": {"cell": {"a": 3.079, "b": 3.251, "c": 8.787}, "sites": [["Hf", "2a", 0, 0, 0], ["V", "2b", 0.5, 0, 0.2882], ["B", "2a", 0, 0, 0.714], ["B", "2b", 0.5, 0, 0.6083]], "relaxed_in": "r²SCAN", "starting_structure": "a guess, made by putting other elements into a structure that a learned potential had relaxed, and scaling its cell"}, "ground_state": {"method": "r²SCAN", "program": "dft", "energy_above_hull_meV_per_atom": 94}, "notes_on_the_results": {"notes": ["By their coarse meshes of k-points, the list's energies can be several meV off.", "Spins are opposed in all of the V–V pairs at 3.08 Å and in all at 3.25 Å. The spins form alternating (111) layers, 2.2 Å apart. Only some starts reach its moments, and DFT often gives such a metal moments that the real one lacks, so this one's may not be real.", "This is the lowest state found from nine collinear starts. The list's distances and energies, per V, are from rougher runs with fewer k-points, on the structure relaxed from parallel spins. With the two compared states relaxed and with the full k-points, this state lies 4.7 meV per V below the state without moments."]}}